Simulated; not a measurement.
{"property": "how strain changes a point defect's energies", "host": "silicon", "formula": "Si", "defect": "B on a site of Si paired with an interstitial Li", "symbol": "B_Si–Li_i", "method": "Plane-wave PAW DFT, in a supercell of 256 sites with one k-point away from Γ, Gaussian smearing of 0.01 eV and no symmetry, at 0 K and without vibrations, dispersion or spin–orbit coupling. Each charge starts from its own lowest site, structure and spin, which a search of many sites, rebonded shapes and random moves had found in r²SCAN and HSE06, without strain and with an older build. HSE06 relaxed the atoms to 0.005 eV/Å without strain, and to 0.01 at each strain of the series. DD-r²SCAN and r²SCAN each moved the atoms again, without strain. Each method has its own lattice and elastic constants, and its cutoff's middle is 390 eV in HSE06, 450 eV in DD-r²SCAN and 450 eV in r²SCAN. DD-r²SCAN is a dielectric-dependent global hybrid on r²SCAN, whose 8.5% of exact exchange is the inverse of r²SCAN's optical permittivity. G₀W₀ gives only the slope of the host's gap, on r²SCAN's orbitals and lattice and among 6×6×6 k-points, and warned that its gap or screening isn't converged. Each relaxed cell was searched for lower electronic states. A strained one starts from the unstrained structure and magnetic order, so another form may come lower under strain. Dipoles come from the stress less the perfect supercell's, averaged over the defect's own symmetry.", "known_error": "Against measurements, and as a share of their mean size, HSE06 missed the volumes of 12 dopants in Si, Ge, GaAs and diamond by 20% on average, the pressure shifts of 16 levels in Si, Ge, GaAs and InP by 19%, and the traceless dipoles of 6 defects in Si and diamond by 26%, with every clear sign right. Most of those levels' shifts are largely the band's own. No other host was checked, and so no oxide or nitride.", "definitions": "Strain and stress are positive in tension. The conventional cell's a lies along x and its b in the plane of x and y, and tensors are listed as xx, yy, zz, yz, xz and xy. The elastic dipole is minus the formation energy's slope in the strain, with the atoms' chemical potentials fixed. The relaxation volume is that energy's slope in the pressure, where 1 Å³ is 6.24 meV/GPa. It's the crystal's change of volume at a fixed number of sites. An atom's listed neighbours are only its nearest, and may leave out bonds that are over about a tenth longer. Under biaxial strain the crystal is a film on the named plane with a free face, and under uniaxial stress a bar along the named direction with free sides, both by linear elasticity. Slopes are for the printed orientation under each equivalent plane or direction. The series takes at each sign the one that lowers the energy most, as if the defect could turn.", "notes": [], "host_crystal": {"space_group": "Fd-3m", "a_b_c_Å": {"HSE06": [5.439, 5.439, 5.439], "DD-r²SCAN": [5.438, 5.438, 5.438], "r²SCAN": [5.444, 5.444, 5.444]}, "volume_per_atom_Å3": {"HSE06": 20.11, "DD-r²SCAN": 20.1, "r²SCAN": 20.17}, "bulk_modulus_GPa": {"HSE06": 98, "DD-r²SCAN": 99, "r²SCAN": 97}, "elastic_constants_in_HSE06_GPa": {"C11": 169, "C12": 63, "C44": 81}, "band_gap_eV": {"HSE06": 1.14, "DD-r²SCAN": 1.13, "r²SCAN": 0.77}, "gap_under_pressure_meV_per_GPa": {"HSE06": -17.8, "DD-r²SCAN": -17.0, "r²SCAN": -17.7, "G₀W₀": -15.4}}, "states": [{"charge": 0, "net_spin_μB": 0, "structure_in_HSE06": {"point_group_within_0.04_Å": "3m", "in_words": "One Li lies between the sites, with 1 B at 2.20 Å and 6 Si at 2.44 to 2.55 Å. One B has 4 Si at 2.08 to 2.13 Å and 1 Li at 2.20 Å, and lies on a site of Si, which in the perfect crystal has 4 neighbours at a mean 2.35 Å.", "nearest_atoms_Å": ["Li 0.63 0.63 -0.63", "B -0.63 -0.63 0.63", "Si -1.84 -1.84 1.84", "Si 0.57 0.57 1.91", "Si 0.57 -1.91 -0.57", "Si -1.91 0.57 -0.57", "Si 2.07 2.07 0.71", "Si 2.07 -0.71 -2.07", "Si -0.71 2.07 -2.07"]}, "Bader_charges_and_volumes_in_HSE06": "Li +0.84 e and 2.9 Å³; B -1.30 e and 16.2 Å³", "elastic_dipole_eV": {"HSE06": [-7.2, -7.2, -7.2, 0.7, 0.7, -0.7], "DD-r²SCAN": [-7.0, -7.0, -7.0, 0.7, 0.7, -0.7], "r²SCAN": [-6.8, -6.8, -6.8, 0.7, 0.7, -0.7]}, "relaxation_volume_Å3": {"HSE06": -11.7, "DD-r²SCAN": -11.3, "r²SCAN": -11.3}, "slopes_of_the_formation_energy": {"meV_per_%_of_biaxial_strain": {"(0 0 1), (0 1 0), (1 0 0)": {"HSE06": 90, "DD-r²SCAN": 88, "r²SCAN": 87}}, "meV_per_%_of_strain_under_uniaxial_stress": {"[1 1 0], [1 0 -1], [0 1 -1]": {"HSE06": 50, "DD-r²SCAN": 49, "r²SCAN": 48}, "[1 -1 0], [0 1 1], [1 0 1]": {"HSE06": 35, "DD-r²SCAN": 34, "r²SCAN": 33}}}}], "agreement_of_the_methods": "Each of the defect's volumes and slopes has 3 methods. Of the 4 that aren't close to zero, they agree on every sign, and their range is a median 4% of the largest size.", "series_in_HSE06": {"hydrostatic_pressure": {"volume_change_%": [-1.5, 0.0, 1.5], "pressure_GPa": [1.52, 0.0, -1.42], "band_gap_eV": [1.109, 1.136, 1.162], "charge_0": {"change_in_formation_energy_meV": [-111, 0, 105], "mean_distance_from_Li_to_its_1_nearest_B_Å": [2.189, 2.196, 2.202], "mean_distance_from_B_to_its_4_nearest_Si_Å": [2.104, 2.117, 2.131]}}, "biaxial_strain_on_(0 0 1)_unless_another_is_named": {"strain_%": [-2.0, -1.0, 0.0, 1.0, 2.0], "stress_GPa": [-3.92, -1.9, 0.0, 1.8, 3.49], "volume_change_per_unit_strain": 1.26, "band_gap_eV": [0.89, 1.015, 1.136, 0.965, 0.799], "charge_0": {"change_in_formation_energy_meV": [-182, -91, 0, 90, 179], "mean_distance_from_Li_to_its_1_nearest_B_Å": [2.183, 2.189, 2.196, 2.202, 2.209], "mean_distance_from_B_to_its_4_nearest_Si_Å": [2.095, 2.106, 2.117, 2.129, 2.14]}}, "uniaxial_stress_along_[1 1 0]_unless_another_is_named": {"strain_%": [-1.0, 0.0, 1.0], "stress_GPa": [-1.76, 0.0, 1.7], "volume_change_per_unit_strain": 0.59, "band_gap_eV": [1.027, 1.136, 1.048], "charge_0": {"direction": ["[1 1 0]", null, "[1 -1 0]"], "change_in_formation_energy_meV": [-50, 0, 35], "mean_distance_from_Li_to_its_1_nearest_B_Å": [2.19, 2.196, 2.196], "mean_distance_from_B_to_its_4_nearest_Si_Å": [2.112, 2.117, 2.123]}}}, "run_times": ["HSE06 relaxation and search for lower states of the perfect supercell, in the DFT code (256 atoms): 30 s on one H200.", "HSE06 relaxation and search for lower states, in the DFT code (257 atoms): 48 s on one H200.", "HSE06 relaxations and searches for lower states under strain of the perfect supercell, in the DFT code, 2 runs (256 atoms): 59 to 105 s each on one H100.", "HSE06 relaxations and searches for lower states under strain of the perfect supercell, in the DFT code, 2 runs (256 atoms): 61 to 65 s each on one H200.", "HSE06 relaxations and searches for lower states under strain, in the DFT code (257 atoms): 278 s on one H200.", "DD-r²SCAN relaxation and search for lower states of the perfect supercell, in the DFT code (256 atoms): 47 s on one H200.", "DD-r²SCAN relaxation and search for lower states, in the DFT code (257 atoms): 46 s on one H200.", "r²SCAN relaxation and search for lower states of the perfect supercell, in the DFT code (256 atoms): 158 s on 16 vCPUs (AMD EPYC).", "r²SCAN relaxation and search for lower states, in the DFT code (257 atoms): 255 s on 16 vCPUs (Intel Xeon)."]}